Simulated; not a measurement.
{"property": "local vibrational modes of a defect", "host": "monoclinic HfO₂", "formula": "HfO2", "defect": "C on a site of O paired with Nb on a site of Hf", "symbol": "C_O–Nb_Hf", "charge": "+3", "space_group_of_the_host": "P2_1/c", "series": ["Local modes of C on a site of O paired with another defect, in monoclinic HfO₂", "Local modes of C_O–Nb_Hf in monoclinic HfO₂, by charge", "Local modes of C_O–Nb_Hf(+3) across hosts"], "method": "Every value is calculated by DFT, and not measured, in the plane-wave PAW program VASP 6.6.1, and is in the meta-GGA r²SCAN unless it's under another method's name. The cell has 96 sites, on the lattice of r²SCAN in our DFT code, with one mean-value k-point, a cutoff of 500 eV and the PAW files C_GW_new, Hf_sv_GW, Nb_sv_GW and O_GW_new. Its charge has a uniform background, and its forces no correction for that. Each run began with a rough one in PBEsol, from neutral atoms, whose mismatch in charge can set off a BRMIX warning there. The form and spin that it starts from were the lowest at this charge in HSE06, in a search of many sites, shapes and spins in our DFT code, on an earlier build, in which this charge is stable for some Fermi levels. That leaves out states whose carrier spreads into the host's bands. Such a search misses a lower form in about 4% of cases. r²SCAN relaxed that start, and moved the light atom (C#1) by ±0.02 Å along three axes. The other force constants began as the perfect supercell's in r²SCAN, with guessed springs for new bonds. Those that a local mode needs were then calculated, by further moves along it, until at least 95% of it lay along calculated moves. That analysis is by our own code. To compare methods, the screened hybrid HSE06 and the GGAs PBEsol and RPBE were each set to relax the defect in that cell, and to move it there along the highest of those modes, up to three (only the highest of a degenerate set), allowing for a small change in their shape. All keep that one lattice. Each method's own would change its values. There is no dispersion term, spin–orbit coupling, temperature or zero-point expansion of the lattice.", "lab_check": "For modes of heavier atoms, r²SCAN passed a check against 45 measured lines in semiconductors, with none in an oxide. It found no mode for one. Its harmonic values of the rest were 2.0% off on average and 9% at worst, and its changes between defects in one host were 8% off, with the right sign in 269 of the 270 that were over 3%. HSE06 was about 2% off, and PBEsol and RPBE 3 to 4% too low. Over both H and heavier atoms, 45 isotope shifts were 4.6% off. Most of the measured lines were read in abstracts, reviews and tables, and no mode in a gap of the host's bands was among them.", "known_error": "In 95 defects in oxides, nitrides and other crystals with wide gaps, a cell of about twice this size changed local modes by 0.5% on average and 2.6% at most, but for one that relaxed otherwise. A 2×2×2 k-mesh changed those of about 120 defects by 0.2% on average and 3% at most. Harder PAW files at 950 eV changed 115 defects' modes by 0.5% on average and 7% at most. Moving every atom changed three defects' by at most 0.2%. A mode near a band's edge can count as local in one cell and not in another, and one can be missed if it's weakly localised, above all in a gap, or if it lies mostly on a displaced neighbour. Under 1,000 cm⁻¹ HSE06's values, which come from its forces, are now and then rough. ", "definitions": "A local mode here lies outside the perfect crystal's phonon bands (over 1% above their top, or in a gap and 2.5% clear of them), and has at least 30% of its kinetic energy on the light atoms and their neighbours. The defect's other atoms may have modes of their own, which are given apart, and only where they were calculated and lie over 2% above the bands. The point group is that of the atoms within about 3 Å of the defect, to 0.05 Å. Modes that it makes degenerate are given as one, at their mean, since the cell's shape and its k-points can split them, and can lower the point group too. Wavenumbers are harmonic unless they're called anharmonic, and are for each element's commonest isotope. Whether a mode shows in infrared absorption or Raman scattering isn't calculated. A light atom's force constants and own wavenumbers are with every other atom held, along its three principal axes, and aren't lines of a spectrum. Its quartiles are those of the wavenumbers among which its kinetic energy along that axis is shared once all atoms move. Inside the host's bands these are rough, since they rest mostly on the perfect crystal's force constants, and are no sharp lines. A small v is a vacancy.", "notes": ["In the search r²SCAN preferred a somewhat different structure, so in r²SCAN this one may be metastable."], "structure_in_r²SCAN": {"shape": "One C lies between the sites, with 2 O at 1.49 to 1.50 Å, 1 Nb at 2.02 Å and 2 Hf at 2.39 to 2.78 Å. One Nb lies 0.39 Å from a 7-fold site of Hf, with 6 O at 1.96 to 2.30 Å and 1 C at 2.02 Å. A 3-fold site of O is empty, 1.01 Å from the C and 2.33 Å from the Nb. Those two atoms are 2.02 Å apart.", "point_group": "C1", "atoms_Å": {"C#1": "0.000 0.000 0.000", "O#2": "0.307 -1.462 -0.003", "O#3": "-0.431 0.046 1.432", "Nb#4": "-1.752 -1.008 -0.123", "Hf#5": "1.621 1.701 -0.431", "Hf#6": "1.173 -1.304 2.159"}, "largest_force_left_eV/Å": 0.008}, "electrons_in_r²SCAN": {"net_spin_μB": 0, "least_gap_within_one_spin_at_the_k_point_eV": 2.4, "energies_of_other_net_spins_above_it_unrelaxed_eV": {"2 μB": 2.05}}, "top_of_the_host's_phonon_bands_in_r²SCAN": "820 cm⁻¹, from the force constants of a perfect cell of 144 sites. Those lack the long-range field of the longest longitudinal optical waves, which may lie higher, or in a gap. Without that field a gap among the optical bands can also close, and a mode in it then isn't listed.", "local_modes": [{"r²SCAN_wavenumber_cm⁻¹": 921, "degeneracy": 1, "lies": "12% above the host's phonon bands", "shares_of_its_kinetic_energy": {"C#1": 0.81, "O#2": 0.07, "O#3": 0.06, "Nb#4": 0.03}, "moves_for_a_longest_of_1": {"C#1": "-0.64 -0.71 0.30", "O#2": "-0.06 0.25 -0.02", "O#3": "0.06 0.02 -0.23", "Nb#4": "0.06 0.03 0.00"}, "changes_of_bonds_with_those_moves": {"C#1–O#2": -0.81, "C#1–O#3": -0.68, "C#1–Nb#4": -0.96, "C#1–Hf#5": 1.0, "C#1–Hf#6": -0.3}, "isotopes_in_r²SCAN": [{"change": "¹³C in place of ¹²C at C#1", "wavenumber_cm⁻¹": 892, "shift_cm⁻¹": -28.7}], "by_method_cm⁻¹": {"r²SCAN": 921, "HSE06": 967, "PBEsol": 913, "RPBE": 911}, "methods'_range_as_%_of_their_mean": 6.0}], "light_atoms_in_r²SCAN": [{"atom": "C#1", "neighbours_Å": {"O#2": 1.494, "O#3": 1.496, "Nb#4": 2.025, "Hf#5": 2.389, "Hf#6": 2.782}, "principal_axes": [{"axis": "-0.75 -0.64 0.16", "force_constant_eV/Å²": 33.1, "own_wavenumber_cm⁻¹": 866, "quartiles_cm⁻¹": [920, 920, 920]}, {"axis": "-0.51 0.41 -0.76", "force_constant_eV/Å²": 20.7, "own_wavenumber_cm⁻¹": 684, "quartiles_cm⁻¹": [510, 770, 810]}, {"axis": "-0.42 0.65 0.63", "force_constant_eV/Å²": 9.54, "own_wavenumber_cm⁻¹": 465, "quartiles_cm⁻¹": [250, 330, 590]}]}], "bonds_by_method_Å": {"mean from C#1 to O#2 and O#3": {"r²SCAN": 1.495, "HSE06": 1.471, "PBEsol": 1.487, "RPBE": 1.503}}, "host_crystal": {"primitive_cell_Å": ["5.1136 0.0000 -0.0068", "0.0000 5.1816 0.0000", "-0.8647 0.0000 5.2237"], "supercell_matrices": {"96 sites": [[0, 0, -2], [2, 0, 1], [-1, -2, 0]]}}, "run_times": ["r²SCAN relaxation, force constants and local modes, in VASP, in the small cell (96 atoms): 4,141 s on 16 vCPUs (Intel Xeon).", "HSE06 relaxation and displacements, in VASP, in the small cell (96 atoms): 8,537 s on 32 vCPUs (AMD EPYC).", "PBEsol relaxation and displacements, in VASP, in the small cell (96 atoms): 860 s on 16 vCPUs (Intel Xeon).", "RPBE relaxation and displacements, in VASP, in the small cell (96 atoms): 1,076 s on 16 vCPUs (Intel Xeon).", "r²SCAN single point at another spin, in VASP, in the small cell (96 atoms): 310 s on 32 vCPUs (AMD EPYC)."]}